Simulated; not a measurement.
{"property": "nucleation of a metal on a surface: a small cluster, flat against heaped", "metal": "Co", "atoms": 3, "substrate": "bare α-MoO₃(010)", "series": ["Co clusters on bare α-MoO₃(010), by the number of atoms", "Clusters of 3 atoms on bare α-MoO₃(010), by the metal", "Clusters of 3 Co atoms, by the substrate"], "slab": "The slab was cut from the bulk crystal, with one double layer of octahedra, of which the lower Mo and two in three of their O are held. Its cell has 72 atoms. The face's indices are those of the setting Pbnm. The slab is one sheet. A metal can give electrons to this oxide's low empty band. Its energies would then depend more on the cell, the k-mesh and any self-trapping, which weren't tested here.", "method": "Plane-wave PAW DFT, with a dipole correction, a 2×2 k-mesh shifted off Γ and 0.03 eV of Gaussian smearing, from which the energies are extrapolated to none. r²SCAN+rVV10 (cutoff 570 eV) chose the structures. PBEsol (510 eV) and rev-vdW-DF2 (510 eV) relaxed those again wherever they give a value, with no wider search. All are on r²SCAN+rVV10's lattice. In the DFT code each final energy had a search for lower electronic states with collinear spins, which doesn't try every magnetic order. There is no spin–orbit, zero-point or thermal term, and no vibrations were calculated. The free atom is in each method's lowest state, which needn't be the real atom's.", "search": "The learned potentials PET-MAD-S v1.6.0 and PET-OMat-S v1.0.0 (with D3) and a third one relaxed 474 random, grown and altered starts, some of them as deep as the lone adatom, and any that split or came within 4.3 Å of its periodic image was dropped. r²SCAN+rVV10 at 450 eV on a 1×1 k-mesh shifted off Γ began to relax 27 of their low structures, and went on with 11, of which 4 had the full settings. A potential also chose some of the relaxations' steps, but every structure here ends on DFT's own forces (at most 0.06 eV/Å, or 0.08 in the other relaxed methods). PBEsol's values for the heaped cluster of 3 are from another structure, which another search had chosen, and which is 0.25 eV lower in that method. rev-vdW-DF2's values for the heaped cluster of 3 are from another structure, which another search had chosen, and which is 0.29 eV lower in that method.", "definitions": "A cluster is heaped if an atom sits on top of others, or stands over 1.2 Å above one and clearly further from the slab, so an upright one counts. Any other is called flat, and can be tilted, puckered or even three-dimensional. Either may be a saddle. One under which a bond of the slab has parted counts apart, as reacted. Reactions, alloying and defects weren't searched for. But for their difference, the energies are of the lower of flat and heaped, and a positive binding is a gain.", "known_errors": "This method missed our own marks against measurements. In r²SCAN+rVV10, dimers' binding on metals had a median error of 47% (0.09 eV; always guessing the measured median gives 34%), too strong in 6 of 14, with the right sign in 10 of 11 changes over 0.1 eV. Lone atoms' binding, nearly all on metals, had a median error of 26% (0.53 eV; always guessing the measured median gives 15%), too strong in 21 of 26, with the right sign in 48 of 62 changes over 0.1 eV. Whether the flat cluster of six is the lower gave the observed wetting in 50 of 59 pairs, and wrongly said 'wets' in 9 and 'does not wet' in 0, while guessing that metals alone are wetted gets 50. No nitride, silica or passivated face was among these. A search of twice the effort from another seed, on 25 random pairs of this sort, ended over 0.1 eV lower for 8 of 129 structures and as much higher for 1 (by at most 1.2 eV, or 11% of that one's binding against free atoms). It found 6 forms that the first hadn't, and missed 3. With a denser mesh (and a metal one layer thicker) or a wider sheet, the binding per atom of 12 clusters of four against free atoms moved by at most 0.09 eV (2%). Heaped less flat moved by at most 0.11 eV (10% of its mean size), but for one case whose new search missed the lowest heap, by 2.0 eV.", "doubts": ["Some of these results are doubtful; see the notes after them."], "note": "Its heaped form reaches 2.2 Å deeper than the flat one, into the surface or a hollow of it, and so isn't a mound on top.", "energies_eV": {"heaped less flat, for the whole cluster (positive if flat is lower)": {"r²SCAN+rVV10": -0.01, "PBEsol": 0.08, "rev-vdW-DF2": 0.15}, "binding per atom, against lone adatoms": {"r²SCAN+rVV10": -0.6, "PBEsol": -0.5, "rev-vdW-DF2": -0.48}, "binding of the last atom, against a lone adatom": {"r²SCAN+rVV10": -0.8, "PBEsol": -0.59, "rev-vdW-DF2": -0.53}, "energy per atom over the bulk metal": {"r²SCAN+rVV10": 1.01, "PBEsol": 1.19, "rev-vdW-DF2": 1.16}, "binding per atom, against free atoms": {"r²SCAN+rVV10": 3.88, "PBEsol": 4.63, "rev-vdW-DF2": 4.01}}, "agreement_on_the_sign": {"heaped less flat, for the whole cluster (positive if flat is lower)": "too close to tell, as a value is within 0.05 eV of zero", "binding per atom, against lone adatoms": "all 3 methods agree"}, "structures_in_r²SCAN+rVV10": {"surface_cell_ang": [[11.04, 0.0], [0.0, 11.71]], "flat": {"shape": "planar", "raised_atoms": 0, "distances_between_neighbours_ang": [2.35, 2.37, 2.64], "each_atom's_nearest_in_the_slab_ang": ["O 1.92, O 1.94, O 1.95", "O 1.93, O 1.96, O 1.96", "O 1.83, O 1.83"], "heights_over_the_clean_slab's_highest_atom_but_H_ang": [-0.04, -0.02, 0.17], "largest_move_of_a_slab_atom_but_H_ang": 0.38, "bader_charge_e": 2.47, "atoms'_Hirshfeld_moments_muB": [2.0, 2.1, 1.7], "moment_of_the_cell_muB": 5.0, "highest_filled_and_lowest_empty_level_on_the_mesh_from_the_vacuum_eV": [-6.08, -5.57], "binding_within_the_cluster_lifted_off_and_frozen_eV": 4.2, "binding_of_that_frozen_cluster_to_the_slab_eV": 7.43, "distance_to_its_periodic_image_ang": 8.4, "atoms_from_its_middle_ang": ["Co -1.33 0.63 -0.08", "Co 1.31 0.66 -0.05", "Co 0.03 -1.29 0.13"], "nearest_slab_atoms_ang": ["O -1.80 -1.24 0.18", "O 1.85 -1.21 0.17", "O -1.65 2.53 -0.05", "O 1.69 2.56 0.04", "O -1.81 0.71 -1.96", "O 1.86 0.70 -1.94", "Mo -1.77 -1.16 -1.75", "O 0.03 -1.25 -2.43", "Mo 1.84 -1.32 -1.75", "Mo 1.86 2.71 -1.71", "Mo -1.80 2.88 -1.77", "O -1.79 -3.12 -1.84", "O 1.86 -3.14 -1.82", "O 0.02 2.71 -2.30"]}, "heaped": {"shape": "planar", "raised_atoms": 2, "distances_between_neighbours_ang": [2.49, 2.53, 2.57], "each_atom's_nearest_in_the_slab_ang": ["O 1.86, O 1.87, O 1.90, O 1.91", "O 1.89, O 1.92, O 2.03", "O 1.92, O 1.93, O 2.12"], "heights_over_the_clean_slab's_highest_atom_but_H_ang": [-2.2, -0.03, 0.07], "largest_move_of_a_slab_atom_but_H_ang": 0.56, "bader_charge_e": 2.81, "atoms'_Hirshfeld_moments_muB": [0.6, 1.9, 2.3], "moment_of_the_cell_muB": 3.0, "highest_filled_and_lowest_empty_level_on_the_mesh_from_the_vacuum_eV": [-5.6, -5.51], "binding_within_the_cluster_lifted_off_and_frozen_eV": 4.06, "binding_of_that_frozen_cluster_to_the_slab_eV": 7.57, "distance_to_its_periodic_image_ang": 8.6, "atoms_from_its_middle_ang": ["Co 0.09 -0.04 -1.48", "Co -1.29 0.07 0.69", "Co 1.20 -0.03 0.79"], "nearest_slab_atoms_ang": ["O 1.93 -0.04 -1.21", "O -1.77 -0.03 -1.28", "O -1.69 1.91 0.89", "O 0.10 -1.93 -1.49", "O 0.11 1.87 -1.50", "O -1.65 -1.82 0.74", "O 1.85 1.78 0.73", "O 1.92 -1.82 0.86", "O 0.10 -0.07 -3.63", "Mo -1.79 1.98 -0.87", "Mo 2.00 -2.06 -0.88", "Mo -1.81 -2.20 -0.97", "Mo 0.10 1.66 -3.85", "Mo 2.01 2.13 -0.99", "O 1.95 1.91 -3.19", "O -1.74 1.90 -3.27", "O -1.74 -2.03 -3.20", "O 1.94 -2.02 -3.23", "Mo 0.10 -2.24 -3.85"]}}, "lone_adatom": {"binding_against_the_free_atom_eV": {"r²SCAN+rVV10": 4.48, "PBEsol": 5.14, "rev-vdW-DF2": 4.49}, "in_r²SCAN+rVV10": {"each_atom's_nearest_in_the_slab_ang": ["O 1.81, O 1.82, O 1.90, O 1.90"], "heights_over_the_clean_slab's_highest_atom_but_H_ang": [-1.88], "largest_move_of_a_slab_atom_but_H_ang": 0.47, "bader_charge_e": 1.2, "atoms'_Hirshfeld_moments_muB": [1.0], "moment_of_the_cell_muB": 1.0, "highest_filled_and_lowest_empty_level_on_the_mesh_from_the_vacuum_eV": [-7.03, -6.33]}}, "free_atom's_unpaired_electrons": {"r²SCAN+rVV10": 3.0, "PBEsol": 3.0, "rev-vdW-DF2": 3.0, "HSE06+D3(BJ)": 3.0}, "bulk_metal_cohesive_energy_eV": {"r²SCAN+rVV10": 4.89, "PBEsol": 5.82, "rev-vdW-DF2": 5.17}, "fcc_Co_over_the_hcp_that_is_the_reference_eV": {"r²SCAN+rVV10": -0.04, "PBEsol": 0.02, "rev-vdW-DF2": 0.02}, "clean_slab_in_r²SCAN+rVV10": {"band_edges_from_the_vacuum_on_a_2x2_mesh_through_Gamma_eV": [-8.91, -6.58]}, "other_runs": "Those of the lone adatom, the clean slab and the other references are in this pair's record of two atoms, and each smaller cluster's in its own.", "notes_on_the_results": {"doubts": ["The lone adatom lies 1.9 Å below the slab's highest atom but H, and so in the surface or a hollow of it.", "Under the flat cluster of 2, a slab atom over 4.5 Å away moved by 0.4 Å, so its energy may include a change of the surface itself.", "An atom of the flat cluster of 2 lies 2.0 Å below the slab's highest atom but H, and so in the surface or a hollow of it.", "Under the heaped cluster of 2, a slab atom over 4.5 Å away moved by 0.4 Å, so its energy may include a change of the surface itself.", "An atom of the heaped cluster of 2 lies 2.2 Å below the slab's highest atom but H, and so in the surface or a hollow of it.", "Under the heaped cluster, a slab atom over 4.5 Å away moved by 0.5 Å, so its energy may include a change of the surface itself.", "An atom of the heaped cluster lies 2.2 Å below the slab's highest atom but H, and so in the surface or a hollow of it.", "In r²SCAN+rVV10 the lone adatom has sunk into the surface, while 2 of the 3 atoms of the cluster that the energies use lie over 1.5 Å higher. So its bindings against lone adatoms include the cost of bringing those up, and don't say how atoms bind when they meet on top of the surface.", "The program questioned the state or energy of the lone adatom in HSE06+D3(BJ) (dispersion_reference_change), the flat cluster of 2 in HSE06+D3(BJ) (dispersion_reference_change), the heaped cluster of 2 in HSE06+D3(BJ) (dispersion_reference_change) and the clean slab in HSE06+D3(BJ) (dispersion_reference_change)."]}, "run_times": ["relaxations with a learned potential, and not DFT, 4 runs (75 atoms): 1 to 22 s each on one shared H100.", "search for a cluster's structures on the learned potential PET-MAD-S v1.6.0 (75 atoms): 854 s on 8 vCPUs (AMD EPYC).", "search for a cluster's structures on the learned potential PET-OMat-S v1.0.0 (75 atoms): 580 s on 8 vCPUs (AMD EPYC).", "r²SCAN+rVV10 points of a first look at a cluster, in the DFT code, 9 runs (75 atoms): 95 to 772 s each on 8 vCPUs (AMD EPYC, Intel Xeon).", "r²SCAN+rVV10 points of a first look at a cluster (first steps chosen on PET-MAD-S v1.6.0, corrected to them), in the DFT code, 10 runs (75 atoms): 139 to 798 s each on 8 vCPUs (AMD EPYC, AMD EPYC 9755, Intel Xeon).", "r²SCAN+rVV10 points of a first look at a cluster (first steps chosen on PET-OMat-S v1.0.0, corrected to them), in the DFT code, 8 runs (75 atoms): 193 to 330 s each on 8 vCPUs (AMD EPYC, Intel Xeon).", "r²SCAN+rVV10 points that relax a cluster, in the DFT code, 2 runs (75 atoms): 514 to 674 s each on 8 vCPUs (AMD EPYC 9755).", "r²SCAN+rVV10 points that relax a cluster (first steps chosen on PET-OMat-S v1.0.0, corrected to them), in the DFT code, 3 runs (75 atoms): 811 to 1,540 s each on 8 vCPUs (AMD EPYC).", "r²SCAN+rVV10 points that relax a cluster (first steps chosen on PET-MAD-S v1.6.0, corrected to them), in the DFT code, 6 runs (75 atoms): 478 to 6,177 s each on 8 vCPUs (AMD EPYC, AMD EPYC 9755, Intel Xeon).", "r²SCAN+rVV10 points that relax a cluster, with the search for lower states, in the DFT code (75 atoms): 712 s on 16 vCPUs (AMD EPYC).", "r²SCAN+rVV10 points that relax a cluster, with the search for lower states (first steps chosen on PET-MAD-S v1.6.0, corrected to them), in the DFT code, 3 runs (75 atoms): 1,734 to 5,372 s each on 16 vCPUs (AMD EPYC, Intel Xeon).", "search for a cluster's structures at the lone adatom's depth, on the learned potential PET-MAD-S v1.6.0 (75 atoms): 208 s on 16 vCPUs (AMD EPYC).", "search for a cluster's structures at the lone adatom's depth, on the learned potential PET-OMat-S v1.0.0 (75 atoms): 120 s on 16 vCPUs (AMD EPYC).", "PBEsol points that relax a cluster, with the search for lower states, in the DFT code (75 atoms): 337 s on 16 vCPUs (AMD EPYC).", "rev-vdW-DF2 points that relax a cluster, with the search for lower states, in the DFT code (75 atoms): 370 s on 16 vCPUs (AMD EPYC).", "r²SCAN+rVV10 single points of a cluster lifted off its slab, with the search for lower states, in the DFT code, 2 runs (3 atoms): 711 to 914 s each on 8 vCPUs (Intel Xeon).", "PBEsol points that relax a cluster, with the search for lower states (first steps chosen on PET-MAD-S v1.6.0, corrected to them), in the DFT code (75 atoms): 1,152 s on 16 vCPUs (Intel Xeon).", "rev-vdW-DF2 points that relax a cluster, with the search for lower states (first steps chosen on PET-MAD-S v1.6.0, corrected to them), in the DFT code (75 atoms): 1,101 s on 16 vCPUs (Intel Xeon)."]}